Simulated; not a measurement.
{"subject": "Diffusion of C as an interstitial along the Σ5 (310)[001] symmetric tilt boundary of Al3Sc (L12)", "series": ["Interstitials diffusing along the Σ5 (310)[001] symmetric tilt boundary of Al3Sc (L12), in which the moving element changes", "Diffusion of C as an interstitial along grain boundaries of Al3Sc (L12), in which the boundary changes"], "method": "Plane-wave PAW r²SCAN, at a cutoff of 390 eV, with no spin–orbit coupling, zero-point energy, tunnelling or entropy. The periodic cell has 176 sites and one defect, 8.2 Å from its images. Its size is fixed, as are the atoms at its second boundary, 14.6 Å away. The perfect crystal's cell has 108 sites, and meshes that are about as dense. A learned potential proposed the defect's forms and the hops between them, some of several atoms at once, within about 4.5 Å of the boundary. An optimiser of ours then relaxed on r²SCAN's forces the forms that might be lowest, and the forms and saddles of the lowest routes, aiming at 0.03 eV/Å, on 4 k-points and with a Gaussian smearing of 0.25 eV. Those runs had no spin. For some lesser hop it found only a path that stays under the route's top, and no saddle. Hops in which atoms pass from site to site in a ring round the cell, or that take an antisite about half its width from the rest of the defect, were left out. Each relaxed hop was traced from end to end, in steps that move no atom by more than about 1 Å, so a short one may have no points but its ends and its top. No frequencies were calculated. Each energy is a single point on 19 k-points, with a search for lower electronic states, extrapolated from a smearing of 0.15 eV. There the program solves a few k-points and interpolates to the rest, and the search's trials take a coarser mesh. The other methods are such single points on r²SCAN's deciding structures, on 19 k-points, scaled to their own volume of Al3Sc: PBEsol (390 eV, lengths × 0.9961) and RPBE (390 eV, lengths × 1.0128). Lengths, charges and moments are r²SCAN's. A route is a chain of hops that carries C on without end, at least partly along the named direction, and its migration barrier is its highest point over that defect's lowest form. Each migration barrier counts from the lowest state in its own cell, so where the boundary binds the mover it can have a higher one than the crystal and still carry more.", "known_errors": "In random cases without a gap, a second search, twice as hard and on another potential, changed the easiest direction's value by 0.03 eV on average (2% of the mean value), and by over 0.1 eV in 4 of 32, and the other direction's by 0.02 eV on average (1% of the mean value), and by over 0.1 eV in 3 of 32. In tests, mostly of metals' grain boundaries, a new search in a cell of about twice the area changed the easiest direction's value by 0.15 eV on average (8% of the mean value), and by over 0.1 eV in 7 of 12, and the other direction's by 0.13 eV on average (6% of the mean value), and by over 0.1 eV in 3 of 11. One ordered boundary or interface at 0 K isn't a real one, which is more disordered and has many routes.", "lab_check": "Too few measurements could be compared to pass or fail our migration barriers in conducting compounds. The mean error of r²SCAN was 1.56 eV for 3 loosely measured activation energies of guests in films of TiN (205% of their size, with all of ours too high). Such measurements disagree widely, and a film may have open gaps between its grains.", "clean_boundary": {"method": "r²SCAN", "crystal": "L12", "sigma": 5, "disorientation_deg": 36.87, "energy_J_m2": 0.948, "excess_volume_A": 0.36, "work_of_separation_J_m2": 2.34, "roomiest_hole_radius_A": 2.33, "roomiest_hole_radius_in_the_bulk_A": 2.04, "repeat_in_coincidence_cells": 1, "found_by": "A search of 14,203 trials on interatomic potentials, ranked by the learned PET-MAD, varied the grains' slide, the boundary's number of atoms and its repeat, at the crystal's composition. r²SCAN relaxed the lowest candidates, and this is the lowest of those that ended soundly, or the simplest that ties with it."}, "in_the_perfect_crystal": [{"defect": "C as an interstitial", "searched": {"PET-MAD": {"starts": 29, "forms": 3, "paths": 36}, "r²SCAN": {"forms": 3, "paths": 3}}, "forms": [{"form": "A", "C": {"neighbours_A": {"Al": [2.03, 2.03, 2.03, 2.03], "Sc": [2.17, 2.17]}, "next_atom_beyond_those_A": 3.58, "Voronoi_volume_A3": 8.9, "Bader_charge_e": -3.26}, "over_the_lowest_form_eV": {"r²SCAN": 0.0}}, {"form": "B", "C": {"neighbours_A": {"Al": [1.88, 1.88, 2.11, 2.12]}, "next_atom_beyond_those_A": 2.43, "Voronoi_volume_A3": 9.7, "Bader_charge_e": -3.13}, "over_the_lowest_form_eV": {"r²SCAN": 1.51}}], "main_hops": [{"hop": 1, "between_forms": ["B", "B"], "atoms_that_move_A": [["C", 1.8]], "C_at_the_top": {"neighbours_A": {"Al": [1.91, 2.13, 2.17, 2.17, 2.21]}, "next_atom_beyond_those_A": 2.99, "Voronoi_volume_A3": 10.8}, "top_over_its_two_ends_eV": {"r²SCAN": [0.3, 0.3]}, "top_over_the_lowest_form_eV": {"r²SCAN": 1.81}}, {"hop": 2, "between_forms": ["A", "B"], "atoms_that_move_A": [["C", 1.61]], "C_at_the_top": {"neighbours_A": {"Al": [1.87, 1.87, 2.37], "Sc": [2.14, 2.33]}, "next_atom_beyond_those_A": 2.91, "Voronoi_volume_A3": 10.5, "Bader_charge_e": -2.75}, "top_over_its_two_ends_eV": {"r²SCAN": [1.98, 0.47]}, "top_over_the_lowest_form_eV": {"r²SCAN": 1.98}}], "lowest_route_in_any_direction": {"hops_in_a_repeat": 3, "repeat_A": 4.09, "highest_hop": 2, "migration_barrier_eV": {"r²SCAN": 1.98, "PBEsol": 1.91, "RPBE": 1.75}}}], "at_the_boundary": [{"defect": "C as an interstitial", "searched": {"PET-MAD": {"starts": 134, "forms": 54, "paths": 526}, "r²SCAN": {"forms": 15, "paths": 14, "further_tops_looked_at": 17}}, "forms": [{"form": "A", "C": {"height_A": 2.78, "neighbours_A": {"Al": [2.04, 2.04, 2.08], "Sc": [2.21, 2.21, 2.38]}, "next_atom_beyond_those_A": 3.47, "Voronoi_volume_A3": 10.1}, "over_the_lowest_form_eV": {"r²SCAN": 0.0}}, {"form": "B", "C": {"height_A": 1.31, "neighbours_A": {"Al": [1.96, 2.01, 2.02, 2.06, 2.07], "Sc": [2.24]}, "next_atom_beyond_those_A": 3.45, "Voronoi_volume_A3": 8.7}, "over_the_lowest_form_eV": {"r²SCAN": 0.45}}, {"form": "C", "C": {"height_A": 2.34, "neighbours_A": {"Al": [2.01, 2.02, 2.02, 2.05], "Sc": [2.17, 2.18]}, "next_atom_beyond_those_A": 3.54, "Voronoi_volume_A3": 9.0}, "over_the_lowest_form_eV": {"r²SCAN": 0.61}}, {"form": "D", "C": {"height_A": 1.67, "neighbours_A": {"Al": [2.01, 2.01, 2.01], "Sc": [2.12, 2.16]}, "next_atom_beyond_those_A": 3.29, "Voronoi_volume_A3": 11.1}, "over_the_lowest_form_eV": {"r²SCAN": 0.62}}, {"form": "E", "C": {"height_A": 1.07, "neighbours_A": {"Al": [1.96, 2.08, 2.08], "Sc": [2.14, 2.37, 2.37]}, "next_atom_beyond_those_A": 3.37, "Voronoi_volume_A3": 10.4}, "over_the_lowest_form_eV": {"r²SCAN": 0.63}}, {"form": "F", "C": {"height_A": 1.7, "neighbours_A": {"Al": [1.95, 1.95, 2.16], "Sc": [2.37, 2.38]}, "next_atom_beyond_those_A": 2.82, "Voronoi_volume_A3": 11.5}, "over_the_lowest_form_eV": {"r²SCAN": 0.83}}, {"form": "G", "C": {"height_A": 1.83, "neighbours_A": {"Al": [1.94, 2.11, 2.14], "Sc": [2.08, 2.34]}, "next_atom_beyond_those_A": 2.67, "Voronoi_volume_A3": 11.0}, "over_the_lowest_form_eV": {"r²SCAN": 1.17}}, {"form": "H", "C": {"height_A": 0.51, "neighbours_A": {"Al": [1.98, 2.0, 2.08, 2.09], "Sc": [2.2]}, "next_atom_beyond_those_A": 2.71, "Voronoi_volume_A3": 10.7}, "over_the_lowest_form_eV": {"r²SCAN": 1.17}}, {"form": "I", "C": {"height_A": 2.47, "neighbours_A": {"Al": [1.94, 1.95, 2.13, 2.13], "Sc": [2.37, 2.37]}, "next_atom_beyond_those_A": 3.18, "Voronoi_volume_A3": 10.0}, "over_the_lowest_form_eV": {"r²SCAN": 1.3}}, {"form": "J", "C": {"height_A": 0.91, "neighbours_A": {"Al": [1.88, 1.91, 1.93], "Sc": [2.32, 2.33]}, "next_atom_beyond_those_A": 3.2, "Voronoi_volume_A3": 11.3}, "over_the_lowest_form_eV": {"r²SCAN": 1.49}}], "main_hops": [{"hop": 1, "between_forms": ["F", "G"], "atoms_that_move_A": [["C", 1.06]], "C_at_the_top": {"height_A": 1.83, "neighbours_A": {"Al": [1.94, 2.11, 2.14], "Sc": [2.08, 2.34]}, "next_atom_beyond_those_A": 2.67, "Voronoi_volume_A3": 11.0}, "top": "Its higher end, as no barrier was found between the two.", "top_over_its_two_ends_eV": {"r²SCAN": [0.33, 0.0]}, "top_over_the_lowest_form_eV": {"r²SCAN": 1.17}}, {"hop": 2, "between_forms": ["A", "G"], "atoms_that_move_A": [["C", 1.54]], "C_at_the_top": {"height_A": 2.02, "neighbours_A": {"Al": [1.99, 2.32], "Sc": [2.08, 2.27, 2.3]}, "next_atom_beyond_those_A": 2.68, "Voronoi_volume_A3": 11.4}, "top_over_its_two_ends_eV": {"r²SCAN": [1.36, 0.19]}, "top_over_the_lowest_form_eV": {"r²SCAN": 1.36}}, {"hop": 3, "between_forms": ["A", "D"], "atoms_that_move_A": [["C", 2.83]], "C_at_the_top": {"height_A": 1.93, "neighbours_A": {"Sc": [2.06, 2.08], "Al": [2.13, 2.13, 2.55, 2.55]}, "next_atom_beyond_those_A": 3.15, "Voronoi_volume_A3": 11.7}, "top_over_its_two_ends_eV": {"r²SCAN": [1.89, 1.27]}, "top_over_the_lowest_form_eV": {"r²SCAN": 1.89}}, {"hop": 4, "between_forms": ["H", "E"], "atoms_that_move_A": [["C", 2.76]], "C_at_the_top": {"height_A": 0.25, "neighbours_A": {"Al": [2.07, 2.07, 2.08, 2.28], "Sc": [2.21]}, "next_atom_beyond_those_A": 2.83, "Voronoi_volume_A3": 11.3}, "top_over_its_two_ends_eV": {"r²SCAN": [0.76, 1.3]}, "top_over_the_lowest_form_eV": {"r²SCAN": 1.93}}, {"hop": 5, "between_forms": ["C", "J"], "atoms_that_move_A": [["C", 1.63]], "C_at_the_top": {"height_A": 1.5, "neighbours_A": {"Al": [1.9, 1.91, 2.33], "Sc": [2.17, 2.17]}, "next_atom_beyond_those_A": 2.71, "Voronoi_volume_A3": 10.3}, "top_over_its_two_ends_eV": {"r²SCAN": [1.34, 0.46]}, "top_over_the_lowest_form_eV": {"r²SCAN": 1.95}}, {"hop": 6, "between_forms": ["I", "B"], "atoms_that_move_A": [["C", 2.43]], "C_at_the_top": {"height_A": 2.3, "neighbours_A": {"Al": [1.94, 1.96, 2.17, 2.18, 2.51], "Sc": [2.32]}, "next_atom_beyond_those_A": 3.04, "Voronoi_volume_A3": 10.5}, "top_over_its_two_ends_eV": {"r²SCAN": [0.68, 1.52]}, "top_over_the_lowest_form_eV": {"r²SCAN": 1.98}}], "lowest_route_along_[001]": {"hops_in_a_repeat": 4, "repeat_A": {"[001]": 4.09, "[1-30]": 0.0}, "highest_hop": 2, "migration_barrier_eV": {"r²SCAN": 1.36, "PBEsol": 1.21, "RPBE": 1.18}}, "lowest_route_along_[1-30]": {"hops_in_a_repeat": 12, "repeat_A": {"[001]": 8.17, "[1-30]": 12.92}, "highest_hop": 6, "migration_barrier_eV": {"r²SCAN": 1.98, "PBEsol": 1.92, "RPBE": 1.75}}}], "result": {"in the perfect crystal": {"migration_barrier_eV": {"r²SCAN": 1.98, "PBEsol": 1.91, "RPBE": 1.75}}, "along [001]": {"migration_barrier_eV": {"r²SCAN": 1.36, "PBEsol": 1.21, "RPBE": 1.18}}, "along [1-30]": {"migration_barrier_eV": {"r²SCAN": 1.98, "PBEsol": 1.92, "RPBE": 1.75}}, "segregation_energy_eV_negative_if_bound": {"r²SCAN": -0.86, "PBEsol": -0.81, "RPBE": -0.74}, "easiest_top_over_the_lowest_state_in_the_perfect_crystal_eV": {"r²SCAN": 0.49, "PBEsol": 0.4, "RPBE": 0.43}, "easiest_direction_less_the_perfect_crystal_eV": {"r²SCAN": -0.62, "PBEsol": -0.69, "RPBE": -0.57}, "agreement": "The methods agree on the sign. In r²SCAN, PBEsol and RPBE the migration barrier is lower along the boundary. They span 0.12 eV, or 17% of the largest.", "with_the_segregation_energy_counted": {"about": "That difference plus the segregation energy is the change in the activation energy of the flux that this defect carries, while it's dilute and in equilibrium with the perfect crystal. A strongly bound one soon fills its sites, and then gains less. Another defect may carry more.", "easiest_direction_less_the_perfect_crystal_eV": {"r²SCAN": -1.48, "PBEsol": -1.51, "RPBE": -1.32}, "agreement": "The methods agree on the sign. In r²SCAN, PBEsol and RPBE that flux has a lower activation energy along the boundary. They span 0.19 eV, or 13% of the largest."}, "log10_rates": {"about": "The common logarithm of (kT/h) exp(−E/kT), per second, with that migration barrier as E. The prefactor is assumed, and entropies and correlation are left out, so it may be off by a few powers of ten. It's for a defect that is already there.", "at_100_C": {"easiest direction": {"r²SCAN": -5.5, "PBEsol": -3.5, "RPBE": -3.0, "spread": 2.5}, "perfect crystal": {"r²SCAN": -13.9, "PBEsol": -12.9, "RPBE": -10.7, "spread": 3.2}}, "at_400_C": {"easiest direction": {"r²SCAN": 3.0, "PBEsol": 4.1, "RPBE": 4.3, "spread": 1.3}, "perfect crystal": {"r²SCAN": -1.7, "PBEsol": -1.2, "RPBE": 0.0, "spread": 1.7}}}}, "structures": {"of": "C as an interstitial, at the boundary, relaxed in r²SCAN", "cell_A": [[8.1732, 0.0, 0.0], [4.0866, 12.923, 0.0], [0.0, 0.0, 29.1493]], "boundary_at_z_A": 14.57, "symbols": "Al Al Al Al Al Sc Al Al Sc Al Sc Al Al Al Al Al Al Sc Al Al Sc Al Sc Al Al Al Sc Al Al Al Al Sc Al Al Sc Al Al Al Al Sc Al Al Al Sc Al Al Sc Al Al Al Sc Al Al Al Al Sc Al Al Sc Al Sc Al Al Al Al Al Al Sc Al Al Sc Al Al Al Al Sc Al Al Sc Al Al Al Sc Al Al Al Al Sc Al Al Sc Al Al Al Sc Al Al Al Al Sc Al Al Sc Al Al Al Al Sc Al Al Sc Al Al Al Al Sc Al Al Al Sc Al Al Sc Al Al Al Sc Al Al Al Al Sc Al Al Sc Al Sc Al Al Al Al Al Al Sc Al Al Sc Al Al Al Al Sc Al Al Sc Al Al Al Sc Al Al Al Al Sc Al Al Sc Al Al Al Sc Al Al Al Al Sc C", "lowest_form_A": [[3.06, 8.68, 0.65], [3.06, 2.18, 0.86], [1.02, 6.67, 1.2], [1.02, 0.28, 1.24], [3.06, 4.71, 1.86], [3.06, 11.27, 1.95], [3.06, 8.88, 27.26], [3.06, 2.26, 27.37], [1.02, 10.69, 28.38], [3.06, 12.73, 28.6], [1.02, 3.98, 28.72], [3.06, 6.12, 28.77], [7.15, 8.68, 0.65], [7.15, 2.18, 0.86], [5.11, 6.67, 1.2], [5.11, 0.28, 1.24], [7.15, 4.71, 1.86], [7.15, 11.27, 1.95], [7.15, 8.88, 27.26], [7.15, 2.26, 27.37], [5.11, 10.69, 28.38], [7.15, 12.73, 28.6], [5.11, 3.98, 28.72], [7.15, 6.12, 28.77], [1.02, 9.31, 2.43], [1.02, 2.92, 2.5], [3.06, 7.36, 3.22], [3.07, 0.92, 3.25], [1.02, 11.91, 3.85], [1.02, 5.43, 3.86], [3.06, 9.95, 4.49], [3.07, 3.53, 4.54], [1.02, 8.02, 5.15], [1.02, 1.57, 5.15], [3.06, 12.55, 5.78], [3.06, 6.09, 5.84], [1.02, 10.6, 6.43], [1.02, 4.16, 6.47], [3.06, 2.21, 7.1], [3.06, 8.66, 7.13], [1.02, 0.28, 7.72], [1.01, 6.72, 7.77], [3.06, 11.26, 8.34], [3.06, 4.79, 8.44], [1.0, 9.31, 9.02], [1.02, 2.84, 9.06], [3.06, 0.9, 9.66], [3.06, 7.35, 9.83], [1.0, 11.92, 10.28], [1.0, 5.42, 10.36], [3.06, 10.02, 10.88], [3.06, 3.41, 11.02], [1.02, 1.5, 11.65], [1.02, 8.06, 11.8], [3.06, 12.49, 12.34], [3.06, 5.91, 12.47], [0.98, 3.99, 12.69], [0.98, 10.72, 12.8], [3.06, 2.24, 13.8], [1.03, 0.19, 14.04], [3.06, 8.85, 14.03], [0.97, 6.74, 14.26], [1.05, 4.21, 15.23], [1.03, 10.73, 15.43], [3.06, 6.24, 15.77], [3.06, 12.64, 15.82], [1.02, 8.21, 16.45], [1.02, 1.65, 16.53], [3.07, 3.6, 17.02], [3.06, 10.0, 17.07], [1.02, 5.56, 17.79], [1.02, 11.99, 17.83], [3.07, 1.01, 18.43], [3.06, 7.49, 18.43], [1.02, 2.97, 19.07], [1.02, 9.4, 19.11], [3.06, 4.9, 19.73], [3.06, 11.35, 19.73], [1.02, 0.37, 20.36], [1.02, 6.84, 20.39], [3.06, 2.32, 21.01], [3.07, 8.77, 21.05], [1.02, 4.26, 21.69], [1.02, 10.71, 21.69], [3.07, 12.65, 22.31], [3.06, 6.2, 22.32], [1.02, 1.67, 22.95], [1.02, 8.13, 23.0], [3.06, 3.62, 23.62], [3.07, 10.07, 23.64], [1.02, 12.03, 24.25], [1.02, 5.56, 24.32], [3.07, 1.02, 24.88], [3.07, 7.46, 24.94], [1.02, 2.96, 25.49], [1.02, 9.48, 25.59], [3.06, 11.4, 26.23], [3.06, 4.86, 26.34], [1.02, 0.44, 26.9], [1.02, 6.9, 26.94], [5.11, 9.31, 2.43], [5.11, 2.92, 2.5], [7.15, 7.36, 3.22], [7.15, 0.92, 3.25], [5.11, 11.91, 3.85], [5.11, 5.43, 3.86], [7.15, 9.95, 4.49], [7.15, 3.52, 4.54], [5.11, 8.02, 5.15], [5.11, 1.57, 5.15], [7.15, 12.55, 5.78], [7.15, 6.08, 5.81], [5.11, 10.6, 6.43], [5.11, 4.16, 6.47], [7.15, 2.2, 7.1], [7.15, 8.65, 7.1], [5.11, 0.28, 7.72], [5.12, 6.72, 7.77], [7.15, 11.25, 8.36], [7.15, 4.78, 8.41], [5.12, 9.31, 9.02], [5.11, 2.84, 9.06], [7.15, 0.88, 9.67], [7.15, 7.34, 9.71], [5.12, 11.92, 10.29], [5.12, 5.42, 10.36], [7.15, 9.95, 10.91], [7.15, 3.42, 11.0], [5.11, 1.5, 11.65], [5.1, 8.06, 11.8], [7.15, 12.51, 12.3], [7.15, 6.01, 12.35], [5.14, 3.99, 12.69], [5.14, 10.72, 12.8], [7.15, 2.21, 13.81], [5.1, 0.19, 14.04], [7.15, 8.92, 14.15], [5.16, 6.74, 14.26], [5.09, 4.21, 15.23], [5.09, 10.73, 15.43], [7.15, 6.23, 15.84], [7.15, 12.64, 15.84], [5.11, 8.21, 16.45], [5.11, 1.65, 16.53], [7.15, 3.6, 17.01], [7.15, 10.0, 17.08], [5.11, 5.56, 17.79], [5.11, 12.0, 17.83], [7.15, 1.01, 18.43], [7.15, 7.49, 18.44], [5.11, 2.97, 19.07], [5.1, 9.4, 19.11], [7.15, 4.9, 19.73], [7.15, 11.35, 19.73], [5.11, 0.37, 20.36], [5.11, 6.84, 20.39], [7.15, 2.32, 21.02], [7.15, 8.77, 21.05], [5.11, 4.26, 21.69], [5.11, 10.71, 21.69], [7.15, 12.65, 22.31], [7.15, 6.2, 22.32], [5.11, 1.67, 22.95], [5.11, 8.13, 23.0], [7.15, 3.62, 23.62], [7.15, 10.07, 23.64], [5.11, 12.03, 24.25], [5.11, 5.56, 24.32], [7.15, 1.02, 24.88], [7.15, 7.46, 24.94], [5.11, 2.96, 25.49], [5.11, 9.48, 25.59], [7.15, 11.4, 26.23], [7.15, 4.86, 26.34], [5.11, 0.44, 26.9], [5.11, 6.9, 26.94], [3.06, 8.01, 11.8]], "top_of_the_easiest_route_A": [[3.06, 8.68, 0.65], [3.06, 2.18, 0.86], [1.02, 6.67, 1.2], [1.02, 0.28, 1.24], [3.06, 4.71, 1.86], [3.06, 11.27, 1.95], [3.06, 8.88, 27.26], [3.06, 2.26, 27.37], [1.02, 10.69, 28.38], [3.06, 12.73, 28.6], [1.02, 3.98, 28.72], [3.06, 6.12, 28.77], [7.15, 8.68, 0.65], [7.15, 2.18, 0.86], [5.11, 6.67, 1.2], [5.11, 0.28, 1.24], [7.15, 4.71, 1.86], [7.15, 11.27, 1.95], [7.15, 8.88, 27.26], [7.15, 2.26, 27.37], [5.11, 10.69, 28.38], [7.15, 12.73, 28.6], [5.11, 3.98, 28.72], [7.15, 6.12, 28.77], [1.02, 9.31, 2.43], [1.02, 2.91, 2.5], [3.06, 7.35, 3.21], [3.06, 0.91, 3.25], [1.01, 11.9, 3.85], [1.01, 5.42, 3.84], [3.06, 9.94, 4.48], [3.06, 3.5, 4.53], [1.01, 8.0, 5.13], [1.01, 1.55, 5.15], [3.05, 12.53, 5.78], [3.05, 6.07, 5.79], [1.01, 10.59, 6.42], [1.01, 4.13, 6.45], [3.05, 2.18, 7.1], [3.05, 8.65, 7.07], [1.0, 0.25, 7.74], [1.0, 6.7, 7.71], [3.04, 11.22, 8.39], [3.05, 4.75, 8.39], [1.0, 9.28, 9.01], [1.01, 2.83, 9.06], [3.06, 0.87, 9.67], [3.06, 7.31, 9.62], [1.01, 11.87, 10.33], [1.0, 5.44, 10.32], [3.02, 9.86, 10.98], [3.06, 3.44, 11.0], [1.01, 1.52, 11.65], [0.88, 7.99, 11.49], [3.04, 12.46, 12.34], [3.05, 6.07, 12.32], [1.02, 4.04, 12.66], [0.97, 10.59, 12.84], [3.06, 2.26, 13.8], [1.02, 0.24, 14.04], [3.25, 9.07, 14.34], [1.14, 7.15, 14.03], [1.03, 4.36, 15.19], [1.04, 10.76, 15.47], [3.03, 6.28, 15.8], [3.08, 12.66, 15.82], [1.05, 8.22, 16.46], [1.03, 1.69, 16.52], [3.07, 3.64, 17.0], [3.09, 10.07, 17.15], [1.04, 5.58, 17.82], [1.04, 12.04, 17.86], [3.08, 1.05, 18.44], [3.09, 7.52, 18.44], [1.04, 3.0, 19.07], [1.04, 9.43, 19.15], [3.09, 4.93, 19.73], [3.08, 11.39, 19.76], [1.04, 0.41, 20.39], [1.04, 6.86, 20.41], [3.08, 2.35, 21.02], [3.08, 8.79, 21.06], [1.03, 4.29, 21.69], [1.03, 10.74, 21.7], [3.08, 12.68, 22.32], [3.08, 6.22, 22.33], [1.03, 1.7, 22.96], [1.03, 8.15, 23.01], [3.07, 3.64, 23.63], [3.08, 10.09, 23.66], [1.03, 12.04, 24.26], [1.03, 5.58, 24.32], [3.07, 1.03, 24.88], [3.07, 7.46, 24.94], [1.03, 2.98, 25.49], [1.03, 9.49, 25.6], [3.07, 11.41, 26.23], [3.07, 4.87, 26.34], [1.02, 0.45, 26.9], [1.02, 6.9, 26.94], [5.11, 9.31, 2.43], [5.11, 2.91, 2.5], [7.14, 7.35, 3.21], [7.14, 0.91, 3.25], [5.1, 11.9, 3.85], [5.1, 5.42, 3.84], [7.14, 9.94, 4.48], [7.14, 3.5, 4.53], [5.1, 8.01, 5.13], [5.1, 1.55, 5.15], [7.14, 12.53, 5.79], [7.14, 6.07, 5.8], [5.09, 10.59, 6.43], [5.1, 4.13, 6.45], [7.14, 2.18, 7.1], [7.13, 8.64, 7.09], [5.1, 0.25, 7.74], [5.08, 6.7, 7.71], [7.13, 11.23, 8.37], [7.13, 4.76, 8.4], [5.07, 9.28, 9.03], [5.09, 2.83, 9.06], [7.13, 0.88, 9.68], [7.09, 7.33, 9.69], [5.07, 11.89, 10.3], [5.09, 5.45, 10.35], [7.1, 9.96, 10.91], [7.14, 3.44, 11.01], [5.1, 1.53, 11.66], [5.09, 8.05, 11.78], [7.14, 12.5, 12.33], [7.16, 6.03, 12.4], [5.1, 4.05, 12.69], [5.13, 10.74, 12.82], [7.14, 2.25, 13.79], [5.1, 0.2, 14.03], [7.08, 8.98, 14.19], [5.13, 6.76, 14.29], [5.14, 4.24, 15.24], [5.18, 10.84, 15.52], [7.26, 6.3, 15.76], [7.18, 12.69, 15.84], [5.18, 8.25, 16.5], [5.12, 1.68, 16.53], [7.18, 3.64, 17.01], [7.2, 10.04, 17.13], [5.13, 5.59, 17.79], [5.13, 12.05, 17.88], [7.17, 1.04, 18.44], [7.18, 7.51, 18.45], [5.13, 3.0, 19.07], [5.14, 9.44, 19.15], [7.16, 4.93, 19.73], [7.17, 11.39, 19.76], [5.12, 0.41, 20.39], [5.12, 6.86, 20.4], [7.16, 2.35, 21.02], [7.17, 8.79, 21.06], [5.12, 4.28, 21.7], [5.12, 10.74, 21.7], [7.16, 12.68, 22.32], [7.16, 6.22, 22.33], [5.12, 1.7, 22.96], [5.12, 8.15, 23.01], [7.16, 3.64, 23.63], [7.16, 10.09, 23.66], [5.12, 12.04, 24.26], [5.12, 5.58, 24.32], [7.16, 1.03, 24.88], [7.16, 7.47, 24.94], [5.11, 2.98, 25.5], [5.11, 9.49, 25.6], [7.16, 11.41, 26.23], [7.16, 4.87, 26.34], [5.11, 0.45, 26.9], [5.11, 6.9, 26.95], [2.53, 8.27, 12.56]]}, "run_times": ["search for forms and paths on the learned potential PET-MAD (177 atoms): 5,652 s on 16 vCPUs (Intel Xeon).", "r²SCAN relaxations of forms, paths and saddles in the DFT code, 51 runs (109 to 177 atoms): 102 to 5,392 s each on 8 vCPUs (AMD EPYC, Intel Xeon).", "search for forms and paths on the learned potential PET-MAD, 13 runs (109 to 177 atoms): 3 to 4,754 s each on 8 vCPUs (AMD EPYC, Intel Xeon).", "r²SCAN single point, with a search for lower electronic states, in the DFT code, 15 runs (177 atoms): 36 to 51 s each on one H100.", "PBEsol stresses of the perfect crystal, for its lattice, in the DFT code (4 atoms): 5 s on 16 vCPUs (AMD EPYC).", "PBEsol single point, with a search for lower electronic states, in the DFT code, 4 runs (177 atoms): 22 to 28 s each on one H100.", "RPBE stresses of the perfect crystal, for its lattice, in the DFT code (4 atoms): 5 s on 16 vCPUs (AMD EPYC).", "RPBE single point, with a search for lower electronic states, in the DFT code, 4 runs (177 atoms): 24 to 28 s each on one H100.", "r²SCAN single point, with a search for lower electronic states, in the DFT code (176 atoms): 545 s on 16 vCPUs (Intel Xeon).", "PBEsol single point, with a search for lower electronic states, in the DFT code (176 atoms): 448 s on 16 vCPUs (AMD EPYC).", "RPBE single point, with a search for lower electronic states, in the DFT code (176 atoms): 256 s on 16 vCPUs (AMD EPYC).", "r²SCAN single point, with a search for lower electronic states, in the DFT code, 5 runs (108 to 109 atoms): 319 to 663 s each on 8 vCPUs (AMD EPYC, Intel Xeon).", "PBEsol single point, with a search for lower electronic states, in the DFT code, 3 runs (108 to 109 atoms): 110 to 201 s each on 8 vCPUs (AMD EPYC, Intel Xeon).", "RPBE single point, with a search for lower electronic states, in the DFT code, 3 runs (108 to 109 atoms): 113 to 221 s each on 8 vCPUs (AMD EPYC, Intel Xeon)."]}